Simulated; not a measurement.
{"series": "The wires of HfN (rock salt) along [111]", "what_changes": "the diameter, and with it the cross-section's shape and any surplus element", "about": "These values are gathered from the members' own records, and the series may have further members that aren't given here. A pair of members is compared in the methods that have both. The methods disagree on it if two put it in opposite orders, each by more than any stated margin, and it's otherwise too close to tell if one is within that margin. Signs are counted likewise. A percentage is null where the mean size is within the margin. Agreement between methods doesn't show that they're right.", "quantities": [{"quantity": "the ballistic conductance per area along [111], in 1/(fΩ m²)", "methods_and_checks": ["Plane-wave DFT in VASP, for perfect, free-standing cuts through the crystal, relaxed in r²SCAN in their shortest repeat, and scaled to each other method's lattice. Sizes are nominal. The ballistic conductance counts the open channels at 300 K, and isn't a resistivity. It hasn't been checked against measurements."], "members": [{"member": "0.43 nm, of Hf5N5", "note": "It has moments in r²SCAN, unlike the bulk in these runs. r²SCAN tends to overestimate a metal's moments, so they may be too large or spurious. In r²SCAN, PBEsol and RPBE it has a gap, so only thermal carriers conduct, and their number is very unsure, as these functionals usually underestimate gaps. The work function is then counted from within that gap. In r²SCAN a start from larger moments didn't settle or gave no result.", "r²SCAN": 0.0, "PBEsol": 0.0045, "RPBE": 0.0009}, {"member": "0.61 nm, of Hf10N10", "note": "An atom moved by 1.1 Å from the ideal cut, so this has partly rebuilt itself, and may no longer have the named faces or the crystal's packing. It has moments in r²SCAN, unlike the bulk in these runs. r²SCAN tends to overestimate a metal's moments, so they may be too large or spurious. In r²SCAN, PBEsol and RPBE it has a gap, so only thermal carriers conduct, and their number is very unsure, as these functionals usually underestimate gaps. The work function is then counted from within that gap. In r²SCAN, PBEsol and RPBE two starts ended in different states of the spins. ", "r²SCAN": 0.0012, "PBEsol": 0.0054, "RPBE": 0.0066}], "agreement": {"margin": 0.04, "all methods": {"on_each_member's_sign": {"agree": 0, "disagree": 0, "too_close_to_tell": 2}, "on_each_pair's_order": {"agree": 0, "disagree": 0, "too_close_to_tell": 1}}, "PBEsol against r²SCAN": {"on_each_member's_sign": {"agree": 0, "disagree": 0, "too_close_to_tell": 2}, "on_each_pair's_order": {"agree": 0, "disagree": 0, "too_close_to_tell": 1}, "mean_difference": 0.00435, "mean_absolute_difference_as_percent_of_the_mean_size": null, "mean_absolute_difference_in_changes_between_members_as_percent_of_their_mean_size": null}, "RPBE against r²SCAN": {"on_each_member's_sign": {"agree": 0, "disagree": 0, "too_close_to_tell": 2}, "on_each_pair's_order": {"agree": 0, "disagree": 0, "too_close_to_tell": 1}, "mean_difference": 0.00315, "mean_absolute_difference_as_percent_of_the_mean_size": null, "mean_absolute_difference_in_changes_between_members_as_percent_of_their_mean_size": null}}}, {"quantity": "the excess energy over the bulk and any surplus element, for the nominal surface, in J/m²", "methods_and_checks": ["Plane-wave DFT in VASP, for perfect, free-standing cuts through the crystal, relaxed in r²SCAN in their shortest repeat, and scaled to each other method's lattice. Sizes are nominal. The ballistic conductance counts the open channels at 300 K, and isn't a resistivity. It hasn't been checked against measurements."], "members": [{"member": "0.43 nm, of Hf5N5", "note": "It has moments in r²SCAN, unlike the bulk in these runs. r²SCAN tends to overestimate a metal's moments, so they may be too large or spurious. In r²SCAN, PBEsol and RPBE it has a gap, so only thermal carriers conduct, and their number is very unsure, as these functionals usually underestimate gaps. The work function is then counted from within that gap. In r²SCAN a start from larger moments didn't settle or gave no result.", "r²SCAN": 2.97, "PBEsol": 3.13, "RPBE": 2.4}, {"member": "0.61 nm, of Hf10N10", "note": "An atom moved by 1.1 Å from the ideal cut, so this has partly rebuilt itself, and may no longer have the named faces or the crystal's packing. It has moments in r²SCAN, unlike the bulk in these runs. r²SCAN tends to overestimate a metal's moments, so they may be too large or spurious. In r²SCAN, PBEsol and RPBE it has a gap, so only thermal carriers conduct, and their number is very unsure, as these functionals usually underestimate gaps. The work function is then counted from within that gap. In r²SCAN, PBEsol and RPBE two starts ended in different states of the spins. ", "r²SCAN": 2.74, "PBEsol": 2.97, "RPBE": 2.23}], "agreement": {"margin": 0.03, "all methods": {"on_each_member's_sign": {"agree": 2, "disagree": 0}, "on_each_pair's_order": {"agree": 1, "disagree": 0}}, "PBEsol against r²SCAN": {"on_each_member's_sign": {"agree": 2, "disagree": 0}, "on_each_pair's_order": {"agree": 1, "disagree": 0}, "mean_difference": 0.195, "mean_absolute_difference_as_percent_of_the_mean_size": 6.8, "mean_absolute_difference_in_changes_between_members_as_percent_of_their_mean_size": 30.4}, "RPBE against r²SCAN": {"on_each_member's_sign": {"agree": 2, "disagree": 0}, "on_each_pair's_order": {"agree": 1, "disagree": 0}, "mean_difference": -0.54, "mean_absolute_difference_as_percent_of_the_mean_size": 18.9, "mean_absolute_difference_in_changes_between_members_as_percent_of_their_mean_size": 26.1}}}]}